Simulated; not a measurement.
{"formula": "Sc3Ir7P4", "space_group": "C2/m", "property": "Bader charges", "method": {"name": "r²SCAN, with Bader's analysis of the density", "program": "our DFT code", "known_error": "In our tests on over 100 crystals, our DFT code's and VASP's mean charges of an element differed by 0.01 e in the median, and by about 0.3 e at most, in perchlorates, where our DFT code's match a calculation with all the electrons."}, "notes": ["Sites are numbered by element in the order of the structure's list, and are given only where an element's atoms differ by 0.05 e or more.", "A Bader charge is not an oxidation state: in a salt it's usually smaller, and in an alloy it also counts how the atoms share the space.", "Our own script averages the atoms' charges, and gives any maximum of the density on a bond between two like atoms of a non-metal or metalloid to those atoms.", "Electrons between the atoms, as in an electride, count as an atom's unless the density has a maximum there.", "The values leave out spin–orbit coupling."], "values": {"mean_charges_e": {"Sc": 1.67, "Ir": -0.61, "P": -0.19}, "charges_of_unlike_sites_e": {"Ir1": -0.58, "Ir2": -0.59, "Ir3": -0.64, "Ir4": -0.61, "P1": -0.27, "P2": -0.12}, "mean_basin_volumes_Å3": {"Sc": 9.9, "Ir": 17.9, "P": 13.3}}, "structure": {"cell": {"a": 14.479, "b": 3.869, "c": 8.917, "beta": 123.62}, "sites": [["Sc", "2a", 0, 0, 0], ["Sc", "4i", 0.3286, 0, 0.333], ["Ir", "2c", 0, 0, 0.5], ["Ir", "4i", 0.1659, 0, 0.4216], ["Ir", "4i", 0.2993, 0, 0.9454], ["Ir", "4i", 0.4936, 0, 0.7243], ["P", "4i", 0.1111, 0, 0.8293], ["P", "4i", 0.3317, 0, 0.7267]], "relaxed_in": "r²SCAN", "starting_structure": "a guess, made by putting other elements into another crystal's structure, and relaxing or resizing it with learned potentials"}, "ground_state": {"method": "r²SCAN", "program": "our DFT code", "energy_above_hull_meV_per_atom": 0, "magnetic_order": "none"}, "run_times": {"this_property": ["Our DFT code, r²SCAN single point with Bader charges (14 atoms, 432 k-points): 25 s on 16 vCPUs (AMD EPYC)."]}}